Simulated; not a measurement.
{"material": "Fm-3m Ir(110) on P2₁/c Bi₂O₃(10-1)", "family": "metals on semiconductors and insulators", "design": {"substrate": "Bi2O3", "film": "Ir", "fit": 1}, "method": "One abrupt interface between two stoichiometric slabs in vacuum, at 0 K, with the film strained to the substrate. Indices are on the axes of each space group's standard setting. Each crystal was relaxed beforehand in r²SCAN+rVV10 in VASP. The learned potential PET-MAD ranked its faces and endings, and with D3 chose the arrangement, and but for magnetic metals and some other magnets set the film's thinning and inner displacements and each slab's far face, which DFT holds as they are. r²SCAN+rVV10 in our DFT code (PAW, 480 eV, dipole correction) relaxed up to 6 Å on each side of the interface, and the same atoms of each slab alone, for up to three pairs of endings. The values are those of the pair with the highest work of separation less the cost of its two cuts, which is the potential's less what the bare slabs gain in DFT. Band edges are those of the unstrained bulk crystals in HSE06, plus any spin–orbit shift, lined up by the atoms' potentials in each slab's middle, and followed to the interface along any field there. The spin–orbit shifts of Bi₂O₃ are HSE06's own, on that build. They're how far the whole zone's edges move, against the mean potential, when the coupling is turned on.", "check_against_measurements": {"summary": "The barriers were compared with published measurements on 249 pairs, whatever face was measured and with a pair's two barriers related by its measured gap, and were 0.45 eV off for electrons and 0.53 for holes (root mean square), with the largest misses on wide gaps. Their differences between two substrates under one metal beat predicting none, though for electrons only narrowly without the gaps of over 5 eV, but those between two metals on one substrate didn't: they were 0.44 eV off against 0.38, though 70% of those measured at 0.2 eV or more had the right sign. The works were compared with those of 62 pairs, mostly from liquid drops on ceramics or glass and then raised by 28% (the median by which the solid metals' calculated surface energies exceed their liquids' measured surface tensions), and were 0.76 J/m² too high on average, most of all on nitrides, SiC and diamond, and their differences were worse than predicting none (1.04 against 0.54 J/m²). The dipole is unchecked. Where two metals' barriers were calculated to differ by 0.65 eV or more, the measured difference was typically a third of that, so a ranking of metals is the calculation's, and may not hold in real contacts. The 25 electron barriers that were calculated at 0.6 eV or less, with 1.5 eV or more for holes, were 0.5 eV too low on average. About a fifth of the library was added after this comparison: most of its magnets, ordered alloys and semimetals, every crystal of over 24 atoms, and those with Pr, Nd or a noble gas. Eleven electron barriers with those metals, seven of them Cr's, were then 0.77 eV off, or 0.43 without Cr on BN, which was 2.2 eV too low. Three more were stopped unfinished.", "properties": {"electron barrier": {"bar": "missed, with an error in a change of substrate of 0.63 eV, against a bar of 0.40 and 1.31 for predicting no change", "least_change_taken_as_resolved": "0.65 eV"}, "hole barrier": {"bar": "missed, with an error in a change of substrate of 0.80 eV, against a bar of 0.40 and 1.71 for predicting no change", "least_change_taken_as_resolved": "0.8 eV"}}, "failed": {"a barrier's change between two metals on one substrate": "an error of 0.44 eV, against a bar of 0.40 and 0.38 for predicting no change", "work of separation": "an error in a change of 1.04 J/m², against a bar of 0.45 and 0.54 for predicting no change"}}, "known_limit": "Against measurements of liquid metals on crystals with a gap, this method's works of separation did worse than predicting no change. They are those of ideal, clean faces, and can be many times the measured ones, above all on diamond, SiC and nitrides.", "warnings": ["Nothing tests how far the two crystals would react in time, or whether this interface could be grown. Other faces, endings or oxygen contents can give very different values."], "caution": "Some of these results are doubtful; see the notes after them.", "substrate": {"formula": "Bi2O3", "space_group": "P2_1/c", "lattice_lengths_A": [5.869, 8.058, 7.445], "face": "(10-1)", "cells_in_the_ending": 1, "outer_planes_before_relaxing": "BiO, BiO at 0.7 Å, O at 1.0 Å, O₂ at 1.9 Å (the cut goes through a plane of Bi₂O₂, and leaves it partly filled, with BiO)", "on_the_relaxed_bare_face": "each element's outermost atom lies at a depth of 0.0 Å for O and 0.1 Å for Bi", "hse06_gap_eV": 2.94, "r2scan_rvv10_gap_without_spin_orbit_coupling_eV": 2.6, "spin_orbit_coupling_included": true, "bare_ionisation_energy_eV": 5.43, "bare_electron_affinity_eV": 2.49}, "film": {"formula": "Ir", "space_group": "Fm-3m", "lattice_lengths_A": [3.833, 3.833, 3.833], "face": "(110)", "cells_in_the_ending": 1, "outer_planes_before_relaxing": "Ir, Ir at 1.4 Å, Ir at 2.7 Å", "note": "The lattice lengths are the unstrained crystal's, and the bare levels the strained film's.", "bare_work_function_eV": 5.15}, "fit": "6 cells of Ir(110) on 1 of Bi₂O₃(10-1), with [001] along [101], in 60.4 Å² and 124 atoms; the film is strained by −0.9% and −2.2% in the plane and +1.3% along its normal", "values": {"electron_barrier_eV": 1.26, "hole_barrier_eV": 1.68, "work_of_separation_J_per_m2": 1.26, "shortest_distance_across_A": 2.0, "interface_dipole_eV": 1.39}, "standard_errors": {}, "definitions": {"electron_barrier_eV": "The substrate's conduction edge less the Fermi level.", "hole_barrier_eV": "The Fermi level less the substrate's valence edge.", "work_of_separation_J_per_m2": "The energy to part the interface into two relaxed slabs, with the film still strained.", "shortest_distance_across_A": "The shortest distance between an atom of the substrate and one of the film.", "interface_dipole_eV": "How far joining raises the film's levels against the substrate's, from where a common vacuum level puts them."}, "search": ["the learned potential PET-MAD, with D3's dispersion, relaxed 32 placings, and has a work of separation of 1.11 J/m² for this one", "Bi₂O₃ ends, before relaxing and in one cell of its face, in BiO, BiO at 0.7 Å, O at 1.0 Å, O₂ at 1.9 Å (the cut goes through a plane of Bi₂O₂, and leaves it partly filled, with BiO)"], "other_endings": [], "bonding": "shortest distance across 2.00 Å (Ir–O, the film's atom first); contacts within 1.17 times their covalent radii and 0.7 Å of both atoms' shortest: Ir–O 5.0 per nm² at 2.00–2.09 Å, Ir–Bi 5.0 per nm² at 2.87–3.27 Å", "structure": {"cell_A": [[7.495, 0.0, 0.0], [0.0, 8.058, 0.0], [0.0, 0.0, 44.8]], "symbols": "Bi O Bi O O O O Bi Bi O O Bi Bi O O O O Bi Bi O O Bi Bi O O O O Bi Bi O O Bi Bi O O O O Bi Bi O O Bi Bi O O O O Bi Bi O O Bi Bi O O O O Bi Bi O O Bi Bi O O O O Bi O Bi Ir Ir Ir Ir Ir Ir Ir Ir Ir Ir Ir Ir Ir Ir Ir Ir Ir Ir Ir Ir Ir Ir Ir Ir Ir Ir Ir Ir Ir Ir Ir Ir Ir Ir Ir Ir Ir Ir Ir Ir Ir Ir Ir Ir Ir Ir Ir Ir Ir Ir Ir Ir Ir Ir", "substrate_atoms": 70, "positions_from_the_learned_potential_A": [[5.25, 4.45, 6.95], [7.41, 3.69, 6.84], [0.96, 5.33, 7.54], [3.08, 4.64, 7.75], [6.17, 6.12, 7.86], [2.1, 1.76, 8.92], [5.32, 3.45, 8.77], [7.37, 2.29, 8.98], [2.69, 7.83, 9.48], [0.86, 4.28, 9.38], [4.94, 0.3, 9.63], [3.2, 3.64, 9.65], [5.94, 6.57, 10.07], [0.51, 7.62, 10.3], [3.74, 5.73, 10.56], [7.14, 2.38, 11.19], [2.88, 0.34, 11.53], [4.77, 1.5, 11.74], [0.09, 4.37, 12.15], [5.9, 7.82, 12.21], [2.3, 3.8, 12.26], [0.61, 0.35, 12.3], [3.44, 5.54, 12.73], [5.35, 4.41, 12.99], [1.08, 6.44, 13.21], [4.52, 1.62, 13.96], [0.25, 3.64, 14.18], [2.16, 2.52, 14.43], [5.03, 7.69, 14.85], [3.28, 4.29, 14.88], [7.24, 0.26, 14.97], [5.49, 3.66, 15.0], [0.87, 6.55, 15.42], [2.78, 7.67, 15.68], [6.0, 5.65, 15.9], [1.94, 2.41, 16.65], [5.17, 0.38, 16.87], [7.08, 1.51, 17.12], [2.45, 4.4, 17.54], [0.71, 7.8, 17.57], [4.67, 3.77, 17.66], [2.92, 0.37, 17.69], [5.79, 5.54, 18.11], [0.2, 4.41, 18.36], [3.43, 6.44, 18.58], [6.86, 1.62, 19.34], [2.6, 3.64, 19.56], [4.5, 2.52, 19.81], [7.29, 7.7, 20.21], [5.63, 4.28, 20.36], [2.09, 0.29, 20.43], [0.4, 3.69, 20.41], [3.16, 6.48, 20.79], [5.09, 7.69, 20.94], [0.89, 5.68, 21.3], [4.21, 2.25, 21.96], [7.41, 0.54, 22.14], [2.04, 1.31, 22.42], [4.97, 4.56, 22.78], [3.06, 7.6, 22.93], [7.01, 3.79, 23.02], [5.29, 0.23, 22.98], [0.78, 5.54, 23.6], [2.51, 4.23, 23.51], [6.0, 6.34, 23.43], [1.22, 1.37, 25.14], [5.04, 4.13, 25.09], [6.77, 2.42, 24.99], [0.4, 4.17, 25.49], [3.08, 2.97, 25.21], [5.23, 1.47, 37.96], [7.1, 2.82, 36.73], [5.23, 1.47, 35.33], [7.1, 2.82, 33.94], [5.23, 1.47, 32.61], [7.11, 2.82, 31.24], [5.23, 1.48, 29.87], [7.1, 2.82, 28.45], [5.24, 1.45, 27.19], [1.48, 1.47, 37.96], [3.36, 2.82, 36.73], [1.48, 1.47, 35.33], [3.35, 2.82, 33.94], [1.48, 1.47, 32.61], [3.35, 2.82, 31.25], [1.48, 1.48, 29.81], [3.35, 2.81, 28.45], [1.46, 1.36, 27.16], [5.23, 4.16, 37.96], [7.1, 5.5, 36.73], [5.23, 4.16, 35.33], [7.1, 5.5, 33.94], [5.23, 4.16, 32.61], [7.1, 5.49, 31.25], [5.22, 4.15, 29.81], [7.08, 5.51, 28.49], [5.24, 4.24, 27.14], [1.48, 4.16, 37.96], [3.36, 5.5, 36.73], [1.48, 4.16, 35.33], [3.35, 5.5, 33.94], [1.48, 4.16, 32.61], [3.36, 5.49, 31.24], [1.48, 4.16, 29.83], [3.36, 5.49, 28.45], [1.5, 4.17, 27.14], [5.23, 6.84, 37.96], [7.1, 0.13, 36.73], [5.23, 6.84, 35.33], [7.1, 0.13, 33.94], [5.23, 6.85, 32.61], [7.11, 0.14, 31.25], [5.22, 6.86, 29.86], [7.1, 0.12, 28.49], [5.23, 6.89, 27.22], [1.48, 6.84, 37.96], [3.36, 0.13, 36.73], [1.48, 6.84, 35.33], [3.35, 0.13, 33.94], [1.48, 6.85, 32.61], [3.35, 0.14, 31.24], [1.48, 6.83, 29.87], [3.34, 0.13, 28.47], [1.48, 6.81, 27.24]], "relaxed_positions_A": [[5.25, 4.45, 6.95], [7.41, 3.69, 6.84], [0.96, 5.33, 7.54], [3.08, 4.64, 7.75], [6.17, 6.12, 7.86], [2.1, 1.76, 8.92], [5.32, 3.45, 8.77], [7.37, 2.29, 8.98], [2.69, 7.83, 9.48], [0.86, 4.28, 9.38], [4.94, 0.3, 9.63], [3.2, 3.64, 9.65], [5.94, 6.57, 10.07], [0.51, 7.62, 10.3], [3.74, 5.73, 10.56], [7.14, 2.38, 11.19], [2.88, 0.34, 11.53], [4.77, 1.5, 11.74], [0.09, 4.37, 12.15], [5.9, 7.82, 12.21], [2.3, 3.8, 12.26], [0.61, 0.35, 12.3], [3.44, 5.54, 12.73], [5.35, 4.41, 12.99], [1.08, 6.44, 13.21], [4.52, 1.62, 13.96], [0.25, 3.64, 14.18], [2.16, 2.52, 14.43], [5.03, 7.69, 14.85], [3.28, 4.29, 14.88], [7.24, 0.26, 14.97], [5.49, 3.66, 15.0], [0.87, 6.55, 15.42], [2.78, 7.67, 15.68], [6.0, 5.65, 15.9], [1.94, 2.41, 16.65], [5.17, 0.38, 16.87], [7.08, 1.51, 17.12], [2.45, 4.4, 17.54], [0.71, 7.8, 17.57], [4.67, 3.77, 17.66], [2.92, 0.37, 17.69], [5.79, 5.54, 18.11], [0.2, 4.41, 18.36], [3.43, 6.44, 18.58], [6.86, 1.62, 19.34], [2.6, 3.64, 19.56], [4.5, 2.52, 19.81], [7.29, 7.7, 20.21], [5.64, 4.29, 20.32], [2.09, 0.27, 20.41], [0.39, 3.71, 20.43], [3.16, 6.46, 20.78], [5.08, 7.67, 20.95], [0.9, 5.69, 21.31], [4.2, 2.26, 21.95], [7.4, 0.54, 22.13], [2.04, 1.3, 22.39], [5.0, 4.6, 22.82], [3.04, 7.59, 22.91], [7.04, 3.83, 22.99], [5.27, 0.24, 22.98], [0.82, 5.56, 23.64], [2.51, 4.23, 23.51], [6.0, 6.37, 23.46], [1.27, 1.37, 25.12], [5.08, 4.11, 25.05], [6.81, 2.43, 24.95], [0.38, 4.18, 25.48], [3.11, 2.96, 25.2], [5.25, 1.46, 37.94], [7.13, 2.8, 36.71], [5.25, 1.46, 35.3], [7.12, 2.81, 33.91], [5.25, 1.46, 32.58], [7.13, 2.81, 31.2], [5.25, 1.46, 29.85], [7.12, 2.8, 28.45], [5.26, 1.45, 27.15], [1.51, 1.46, 37.94], [3.38, 2.8, 36.71], [1.5, 1.46, 35.3], [3.38, 2.81, 33.91], [1.5, 1.46, 32.58], [3.37, 2.81, 31.2], [1.5, 1.46, 29.8], [3.38, 2.8, 28.44], [1.47, 1.37, 27.14], [5.25, 4.15, 37.94], [7.13, 5.49, 36.71], [5.25, 4.15, 35.3], [7.12, 5.49, 33.91], [5.25, 4.15, 32.58], [7.12, 5.49, 31.21], [5.25, 4.15, 29.79], [7.12, 5.49, 28.45], [5.27, 4.21, 27.12], [1.51, 4.15, 37.94], [3.38, 5.49, 36.71], [1.5, 4.15, 35.3], [3.38, 5.49, 33.91], [1.5, 4.15, 32.58], [3.38, 5.49, 31.2], [1.5, 4.15, 29.81], [3.39, 5.5, 28.43], [1.52, 4.16, 27.13], [5.25, 6.83, 37.94], [7.13, 0.12, 36.71], [5.25, 6.83, 35.3], [7.12, 0.12, 33.91], [5.25, 6.83, 32.58], [7.13, 0.12, 31.21], [5.25, 6.85, 29.83], [7.12, 0.11, 28.46], [5.26, 6.87, 27.19], [1.51, 6.83, 37.94], [3.38, 0.12, 36.71], [1.5, 6.83, 35.3], [3.38, 0.12, 33.91], [1.5, 6.83, 32.58], [3.37, 0.12, 31.2], [1.5, 6.82, 29.84], [3.37, 0.12, 28.44], [1.5, 6.81, 27.21]], "largest_force_eV_per_A": 0.035}, "notes_on_the_results": {"warnings": ["Bi₂O₃'s bare levels, and so the dipole, are those of its partly filled plane, and may be far from a real surface's. So may the line-up, where the crystals hardly bond.", "The comparison with measurements had no search of the whole zone, and took every spin–orbit shift from r²SCAN, so it doesn't test how the edges of Bi₂O₃ are found here."]}, "run_times": ["structure search with the learned potential PET-MAD and D3 (124 atoms): 283 s on 16 vCPUs (AMD EPYC).", "r²SCAN+rVV10 potentials and edges of a bulk crystal in our DFT code (20 atoms): 8 s on 16 vCPUs (AMD EPYC).", "HSE06 band edges of a bulk crystal in our DFT code (20 atoms): 19 s on 60 vCPUs (Intel Xeon).", "r²SCAN+rVV10 relaxation of a slab in our DFT code, 3 runs (54 to 124 atoms): 62 to 491 s each on 16 vCPUs (Intel Xeon).", "r²SCAN+rVV10 single point of a slab in our DFT code, 3 runs (54 to 124 atoms): 109 to 412 s each on 16 vCPUs (Intel Xeon).", "HSE06 band edges of Bi₂O₃, at listed points and over the zone, in our DFT code (20 atoms): 18 s on 16 vCPUs (AMD EPYC).", "HSE06 band edges of Bi₂O₃ over the zone, without and with spin–orbit coupling, each started from r²SCAN, in our DFT code (20 atoms): 169 s on 16 vCPUs (Intel Xeon)."]}